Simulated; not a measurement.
{"material": "Fm-3m PrH₂(111) on Ia-3 Lu₂O₃(110)", "family": "metals on semiconductors and insulators", "design": {"substrate": "Lu2O3", "film": "PrH2", "fit": 1}, "method": "One abrupt interface between two stoichiometric slabs in vacuum, at 0 K, with the film strained to the substrate. Indices are on the axes of each space group's standard setting. Each crystal was relaxed beforehand in r²SCAN+rVV10 in VASP. The learned potential PET-MAD ranked its faces and endings, and with D3 chose the arrangement, and but for magnetic metals and some other magnets set the film's thinning and inner displacements and each slab's far face, which DFT holds as they are. r²SCAN+rVV10 in our DFT code (PAW, 480 eV, dipole correction) relaxed up to 6 Å on each side of the interface, and the same atoms of each slab alone, for up to three pairs of endings. The values are those of the pair with the highest work of separation less the cost of its two cuts, which is the potential's less what the bare slabs gain in DFT. Band edges are those of the unstrained bulk crystals in HSE06, plus any spin–orbit shift from r²SCAN in VASP, lined up by the atoms' potentials in each slab's middle, and followed to the interface along any field there.", "check_against_measurements": {"summary": "The barriers were compared with published measurements on 249 pairs, whatever face was measured and with a pair's two barriers related by its measured gap, and were 0.45 eV off for electrons and 0.53 for holes (root mean square), with the largest misses on wide gaps. Their differences between two substrates under one metal beat predicting none, though for electrons only narrowly without the gaps of over 5 eV, but those between two metals on one substrate didn't: they were 0.44 eV off against 0.38, though 70% of those measured at 0.2 eV or more had the right sign. The works were compared with those of 62 pairs, mostly from liquid drops on ceramics or glass and then raised by 28% (the median by which the solid metals' calculated surface energies exceed their liquids' measured surface tensions), and were 0.76 J/m² too high on average, most of all on nitrides, SiC and diamond, and their differences were worse than predicting none (1.04 against 0.54 J/m²). The dipole is unchecked. Where two metals' barriers were calculated to differ by 0.65 eV or more, the measured difference was typically a third of that, so a ranking of metals is the calculation's, and may not hold in real contacts. The 25 electron barriers that were calculated at 0.6 eV or less, with 1.5 eV or more for holes, were 0.5 eV too low on average. About a fifth of the library was added after this comparison: most of its magnets, ordered alloys and semimetals, every crystal of over 24 atoms, and those with Pr, Nd or a noble gas. Eleven electron barriers with those metals, seven of them Cr's, were then 0.77 eV off, or 0.43 without Cr on BN, which was 2.2 eV too low. Three more were stopped unfinished.", "properties": {"electron barrier": {"bar": "missed, with an error in a change of substrate of 0.63 eV, against a bar of 0.40 and 1.31 for predicting no change", "least_change_taken_as_resolved": "0.65 eV"}, "hole barrier": {"bar": "missed, with an error in a change of substrate of 0.80 eV, against a bar of 0.40 and 1.71 for predicting no change", "least_change_taken_as_resolved": "0.8 eV"}}, "failed": {"a barrier's change between two metals on one substrate": "an error of 0.44 eV, against a bar of 0.40 and 0.38 for predicting no change", "work of separation": "an error in a change of 1.04 J/m², against a bar of 0.45 and 0.54 for predicting no change"}}, "warnings": ["The 4f electrons of Pr and Lu are held in the core, as for a trivalent atom, by pslibrary's PAW files with an added f projector that was set by agreement with VASP.", "Only those faces of Lu₂O₃ that have small cells were tried, so it may have one of lower energy.", "Nothing tests how far the two crystals would react in time, or whether this interface could be grown. Other faces, endings or oxygen contents can give very different values."], "caution": "Some of these results are doubtful; see the notes after them.", "substrate": {"formula": "Lu2O3", "space_group": "Ia-3", "face": "(110)", "cells_in_the_ending": 1, "outer_planes_before_relaxing": "LuO₃, Lu₃O₂ at 0.4 Å, O at 0.6 Å, Lu₃O₃ at 2.0 Å", "on_the_relaxed_bare_face": "each element's outermost atom lies at a depth of 0.0 Å for O and 0.2 Å for Lu", "hse06_gap_eV": 5.72, "r2scan_rvv10_gap_without_spin_orbit_coupling_eV": 4.64, "spin_orbit_coupling_included": true, "bare_ionisation_energy_eV": 6.21, "bare_electron_affinity_eV": 0.5}, "film": {"formula": "PrH2", "space_group": "Fm-3m", "face": "(111)", "cells_in_the_ending": 1, "outer_planes_before_relaxing": "H, Pr at 0.8 Å, H at 1.6 Å", "on_the_relaxed_bare_face": "each element's outermost atom lies at a depth of 0.0 Å for H and 0.9 Å for Pr", "note": "The lattice lengths are the unstrained crystal's, and the bare levels the strained film's.", "bare_work_function_eV": 2.87}, "fit": "11 cells of PrH₂(111) on 2 of Lu₂O₃(110), with [2-31] along [001], in 148.3 Å² and 332 atoms; the film is strained by +4.0% and −2.5% in the plane and −0.3% along its normal", "values": {"electron_barrier_eV": 1.23, "hole_barrier_eV": 4.48, "work_of_separation_J_per_m2": 1.08, "shortest_distance_across_A": 2.11, "interface_dipole_eV": 1.14}, "standard_errors": {"work_of_separation_J_per_m2": 0.01, "electron_barrier_eV": 0.13, "hole_barrier_eV": 0.13, "interface_dipole_eV": 0.02, "shortest_distance_across_A": 0.01}, "definitions": {"electron_barrier_eV": "The substrate's conduction edge less the Fermi level.", "hole_barrier_eV": "The Fermi level less the substrate's valence edge.", "work_of_separation_J_per_m2": "The energy to part the interface into two relaxed slabs, with the film still strained.", "shortest_distance_across_A": "The shortest distance between an atom of the substrate and one of the film.", "interface_dipole_eV": "How far joining raises the film's levels against the substrate's, from where a common vacuum level puts them.", "standard_errors": "Rough allowances for tied endings, a field in a slab, charge in r²SCAN's bands or a semimetal's gap on the k-mesh. They aren't statistical, and leave out the method's own error."}, "search": ["the learned potential PET-MAD, with D3's dispersion, relaxed 64 placings of 2 pairs of endings, and has a work of separation of 1.29 J/m² for this one", "Lu₂O₃ ends, before relaxing and in one cell of its face, in LuO₃, Lu₃O₂ at 0.4 Å, O at 0.6 Å, Lu₃O₃ at 2.0 Å", "PrH₂ ends, before relaxing and in one cell of its face, in H, Pr at 0.8 Å, H at 1.6 Å", "the potential has no spin, and was given La in place of Pr"], "other_endings": ["in the same DFT with Lu₂O₃ ending in Lu₃O₃, LuO₃ at 0.4 Å, LuO₃ at 1.8 Å, Lu₃O₂ at 2.2 Å, which ranks 0.02 J/m² behind: electron barrier 1.49 eV, hole barrier 4.22 eV, dipole +1.09 eV and work of separation 1.06 J/m², with a bare ionisation energy of 6.00 eV for Lu₂O₃ and H–Lu nearest across (its joined cell's furthest atom, of H, moved 0.60 Å)", "another pair of endings ties with the first, in this ranking or in the potential's alone, so its values could have come first"], "bonding": "shortest distance across 2.11 Å (H–Lu, the film's atom first); contacts within 1.17 times their covalent radii and 0.7 Å of both atoms' shortest: H–Lu 4.7 per nm² at 2.11–2.37 Å, Pr–O 6.7 per nm² at 2.41–3.07 Å, Pr–Lu 0.7 per nm² at 3.28 Å", "structure": {"cell_A": [[5.912, 8.36, 0.0], [-11.824, 8.36, 0.0], [0.0, 0.0, 43.2]], "symbols": "Lu O O O Lu Lu O O O Lu O Lu O O Lu Lu O O Lu O Lu O O O Lu Lu O O O Lu O Lu O O Lu Lu O O Lu O Lu O O O Lu Lu O O O Lu O Lu O O Lu Lu O O Lu O Lu O O O Lu Lu O O O Lu O Lu O O Lu Lu O O Lu O Lu O O O Lu Lu O O O Lu O Lu O O Lu Lu O O Lu O Lu O O O Lu Lu O O O Lu O Lu O O Lu Lu O O Lu O Lu O O O Lu Lu O O O Lu O Lu O O Lu Lu O O Lu O Lu O O O Lu Lu O O O Lu O Lu O O Lu Lu O O Lu O Lu O O O Lu Lu O O O Lu O Lu O O Lu Lu O O Lu O Lu O O O Lu Lu O O O Lu O Lu O O Lu Lu O O Lu O H Pr H H Pr H H Pr H H Pr H H Pr H H Pr H H Pr H H Pr H H Pr H H Pr H H Pr H H Pr H H Pr H H Pr H H Pr H H Pr H H Pr H H Pr H H Pr H H Pr H H Pr H H Pr H H Pr H H Pr H H Pr H H Pr H H Pr H H Pr H H Pr H H Pr H H Pr H H Pr H H Pr H H Pr H H Pr H H Pr H H Pr H H Pr H H Pr H H Pr H H Pr H H Pr H H Pr H H Pr H", "substrate_atoms": 200, "positions_from_the_learned_potential_A": [[1.67, 4.94, 6.75], [5.23, 7.74, 6.68], [-6.86, 9.11, 6.68], [-8.02, 13.32, 6.76], [-7.61, 11.17, 6.94], [-1.71, 7.02, 6.96], [-5.55, 11.52, 7.07], [1.95, 2.93, 7.02], [-0.44, 5.33, 6.85], [-4.77, 9.49, 7.12], [-0.74, 8.27, 8.29], [4.24, 6.38, 8.26], [1.95, 6.17, 8.42], [-0.46, 2.19, 8.57], [-4.39, 12.5, 8.51], [-7.42, 8.33, 8.59], [-5.45, 14.47, 8.69], [-7.92, 10.46, 8.93], [-10.19, 10.31, 8.89], [-5.26, 8.45, 8.95], [-1.29, 7.15, 10.25], [-5.45, 11.51, 10.3], [-7.87, 13.8, 10.27], [-0.45, 5.08, 10.39], [1.68, 5.51, 10.48], [-4.26, 9.69, 10.46], [1.97, 3.37, 10.55], [0.81, 7.6, 10.63], [-11.0, 9.11, 10.65], [-7.57, 11.65, 10.7], [3.79, 8.36, 11.97], [-4.63, 12.68, 12.05], [-2.25, 6.5, 12.06], [-8.16, 10.13, 12.21], [4.43, 6.27, 12.29], [1.48, 2.09, 12.29], [-0.7, 2.41, 12.38], [2.25, 6.04, 12.53], [1.67, 8.22, 12.53], [-6.74, 12.55, 12.61], [-4.24, 9.27, 13.86], [2.12, 3.41, 13.94], [-0.83, 4.95, 13.95], [-10.85, 9.18, 14.02], [-1.67, 7.04, 14.1], [-7.59, 11.22, 14.1], [0.45, 7.46, 14.18], [4.94, 7.13, 14.26], [-6.36, 9.41, 14.27], [1.28, 5.36, 14.34], [-6.62, 12.45, 15.59], [1.28, 2.23, 15.67], [-3.93, 10.41, 15.68], [2.51, 6.41, 15.83], [-7.39, 8.36, 15.91], [-1.48, 4.18, 15.91], [-8.42, 10.31, 16.0], [-1.98, 6.31, 16.15], [-7.19, 14.49, 16.15], [0.7, 4.27, 16.23], [-7.19, 11.36, 17.48], [0.45, 7.31, 17.56], [-10.85, 9.59, 17.57], [-6.36, 9.26, 17.64], [-4.24, 9.68, 17.72], [1.67, 5.5, 17.72], [4.94, 7.54, 17.8], [-5.08, 11.78, 17.88], [-8.04, 13.31, 17.89], [-1.67, 7.45, 17.96], [0.8, 4.18, 19.24], [-7.56, 8.5, 19.29], [-8.15, 10.68, 19.32], [-5.22, 14.35, 19.52], [-10.35, 10.45, 19.5], [4.43, 6.28, 19.51], [2.24, 6.6, 19.67], [-3.63, 10.21, 19.86], [-1.31, 4.02, 19.75], [-9.7, 8.39, 19.94], [1.66, 5.07, 21.11], [5.0, 7.58, 21.27], [-6.61, 9.16, 21.2], [-7.94, 13.37, 21.26], [-7.53, 11.26, 21.33], [-1.69, 7.02, 21.42], [-5.44, 11.71, 21.47], [2.02, 2.93, 21.48], [-0.45, 5.22, 21.51], [-4.52, 9.6, 21.75], [-0.96, 8.34, 23.0], [4.06, 6.43, 22.85], [1.83, 6.15, 23.06], [-0.3, 2.05, 23.17], [-4.52, 12.73, 23.1], [1.22, 8.24, 23.02], [-5.71, 14.5, 23.41], [-7.83, 10.53, 23.4], [-10.01, 10.14, 23.19], [-5.09, 8.35, 23.6], [-1.29, 13.3, 6.75], [-3.64, 7.74, 6.68], [2.01, 9.11, 6.68], [-5.06, 4.96, 6.76], [1.26, 11.17, 6.94], [-4.66, 15.38, 6.96], [-2.59, 3.16, 7.07], [-1.0, 11.29, 7.02], [-3.39, 13.69, 6.85], [4.1, 9.49, 7.12], [-9.61, 8.27, 8.29], [-4.63, 6.38, 8.26], [-6.92, 6.17, 8.42], [-3.42, 10.55, 8.57], [-1.44, 4.14, 8.51], [1.44, 8.33, 8.59], [-2.49, 6.11, 8.69], [0.95, 10.46, 8.93], [-1.32, 10.31, 8.89], [3.61, 8.45, 8.95], [-4.24, 15.51, 10.25], [-2.5, 3.15, 10.3], [-4.91, 5.44, 10.27], [-3.4, 13.44, 10.39], [-7.19, 5.51, 10.48], [-1.3, 1.33, 10.46], [-0.98, 11.73, 10.55], [-8.06, 7.6, 10.63], [-2.14, 9.11, 10.65], [-4.62, 3.29, 10.7], [-5.08, 8.36, 11.97], [-1.67, 4.32, 12.05], [-5.21, 14.86, 12.06], [0.7, 10.13, 12.21], [-4.43, 6.27, 12.29], [-1.48, 10.45, 12.29], [-3.66, 10.77, 12.38], [-6.62, 6.04, 12.53], [-7.19, 8.22, 12.53], [-3.79, 4.18, 12.61], [-1.28, 0.91, 13.86], [-0.83, 11.77, 13.94], [-3.79, 13.31, 13.95], [-1.98, 9.18, 14.02], [-4.63, 15.4, 14.1], [1.28, 11.22, 14.1], [-8.42, 7.46, 14.18], [-3.93, 7.13, 14.26], [2.51, 9.41, 14.27], [-7.59, 5.36, 14.34], [-3.66, 4.09, 15.59], [-1.67, 10.59, 15.67], [-0.97, 2.05, 15.68], [-6.36, 6.41, 15.83], [1.48, 8.36, 15.91], [-4.43, 12.54, 15.91], [0.45, 10.31, 16.0], [-4.94, 14.68, 16.15], [-4.24, 6.13, 16.15], [-2.25, 12.63, 16.23], [1.67, 11.36, 17.48], [-8.42, 7.31, 17.56], [-1.98, 9.59, 17.57], [2.51, 9.26, 17.64], [-1.28, 1.32, 17.72], [-7.19, 5.5, 17.72], [-3.93, 7.54, 17.8], [-2.12, 3.41, 17.88], [-5.08, 4.95, 17.89], [-10.54, 7.45, 17.96], [-2.13, 12.55, 19.26], [1.29, 8.5, 19.29], [0.76, 10.7, 19.38], [-2.26, 5.95, 19.5], [-1.46, 10.47, 19.51], [-4.44, 6.28, 19.52], [-6.61, 6.6, 19.67], [-0.72, 1.82, 19.85], [-4.24, 12.43, 19.75], [-0.82, 8.35, 19.95], [-7.2, 5.13, 21.17], [-3.77, 7.56, 21.31], [2.06, 9.1, 21.28], [-4.91, 4.96, 21.26], [1.29, 11.22, 21.44], [-4.66, 15.47, 21.45], [-2.45, 3.21, 21.55], [-0.94, 11.33, 21.53], [-3.44, 13.68, 21.56], [4.23, 9.5, 21.73], [-9.38, 8.15, 22.97], [-4.56, 6.31, 22.92], [-6.77, 6.24, 22.96], [-3.49, 10.85, 23.26], [-1.23, 4.04, 23.06], [-7.22, 8.32, 23.04], [-2.56, 5.65, 23.42], [0.85, 10.39, 23.73], [-1.43, 10.36, 23.29], [3.35, 8.4, 23.69], [4.67, 8.52, 36.52], [-2.3, 4.76, 35.6], [-1.75, 2.54, 34.84], [-2.29, 4.78, 33.25], [-1.74, 2.54, 32.39], [4.73, 8.68, 31.54], [-1.74, 2.57, 29.94], [4.72, 8.68, 29.09], [-2.27, 4.99, 28.32], [4.58, 8.6, 26.61], [0.2, 2.01, 25.97], [-1.83, 3.11, 25.02], [0.91, 7.76, 36.52], [-0.15, 12.36, 35.6], [0.4, 10.14, 34.84], [-0.14, 12.38, 33.25], [0.41, 10.14, 32.39], [0.96, 7.92, 31.54], [0.46, 10.13, 29.94], [1.03, 7.89, 29.09], [-0.1, 12.52, 28.26], [1.28, 7.85, 26.5], [2.59, 9.71, 25.66], [0.57, 10.3, 26.75], [-0.16, 3.96, 36.52], [-1.22, 8.56, 35.6], [-0.67, 6.34, 34.84], [-1.21, 8.58, 33.25], [-0.66, 6.34, 32.39], [-0.11, 4.12, 31.54], [-0.64, 6.39, 29.95], [-0.11, 4.17, 29.1], [-1.12, 8.72, 28.39], [-0.13, 4.31, 26.64], [1.62, 5.59, 25.58], [-0.46, 6.5, 25.15], [-1.77, 10.8, 36.52], [-8.74, 7.04, 35.6], [-2.28, 13.18, 34.84], [-8.74, 7.06, 33.25], [-2.28, 13.18, 32.39], [-1.72, 10.96, 31.54], [-2.27, 13.2, 29.96], [-1.71, 10.96, 29.19], [-8.73, 7.23, 28.16], [-1.6, 10.89, 26.81], [-0.1, 12.47, 25.89], [-2.95, 13.36, 24.67], [-2.85, 7.0, 36.52], [-3.91, 11.6, 35.6], [-3.36, 9.38, 34.84], [-3.9, 11.62, 33.25], [-3.35, 9.38, 32.39], [-2.8, 7.16, 31.54], [-3.37, 9.42, 29.97], [-2.81, 7.19, 29.17], [-3.84, 11.75, 28.38], [-2.82, 7.35, 26.77], [-0.98, 8.66, 26.04], [-3.04, 9.39, 25.38], [-3.92, 3.2, 36.52], [-4.98, 7.8, 35.6], [-4.43, 5.58, 34.84], [-4.98, 7.82, 33.25], [-4.43, 5.58, 32.39], [-3.87, 3.36, 31.54], [-4.45, 5.59, 29.94], [-3.86, 3.37, 29.08], [-4.97, 7.99, 28.37], [-3.85, 3.55, 26.6], [-2.34, 5.22, 25.88], [-4.58, 5.85, 25.09], [-4.46, 13.84, 36.52], [0.39, 1.72, 35.6], [-10.88, 7.86, 34.84], [0.4, 1.74, 33.25], [-10.87, 7.86, 32.39], [-4.41, 14.0, 31.54], [-10.88, 7.88, 29.94], [-4.4, 14.0, 29.13], [0.41, 1.93, 28.32], [-4.39, 13.89, 26.73], [-8.9, 7.18, 25.76], [-10.96, 8.22, 25.27], [-5.54, 10.04, 36.52], [-6.6, 14.64, 35.6], [-6.05, 12.42, 34.84], [-6.59, 14.66, 33.25], [-6.04, 12.42, 32.39], [-5.48, 10.2, 31.54], [-6.04, 12.45, 29.95], [-5.51, 10.22, 29.14], [-6.54, 14.8, 28.27], [-5.55, 10.26, 26.68], [-3.65, 11.56, 26.01], [-5.68, 12.39, 25.03], [-6.61, 6.24, 36.52], [-7.67, 10.84, 35.6], [-7.12, 8.62, 34.84], [-7.66, 10.86, 33.25], [-7.11, 8.62, 32.39], [-6.56, 6.4, 31.54], [-7.14, 8.63, 29.93], [-6.59, 6.4, 29.08], [-7.64, 11.0, 28.2], [-6.68, 6.39, 26.59], [-4.96, 8.09, 25.91], [-7.2, 8.67, 25.22], [-8.22, 13.08, 36.52], [2.54, 9.32, 35.6], [3.09, 7.1, 34.84], [2.55, 9.34, 33.25], [3.1, 7.1, 32.39], [-8.17, 13.24, 31.54], [3.13, 7.09, 29.94], [-8.17, 13.23, 29.1], [2.62, 9.52, 28.17], [-8.12, 13.23, 26.73], [-6.39, 14.7, 25.83], [-8.0, 13.52, 24.6], [-9.3, 9.28, 36.52], [1.47, 5.52, 35.6], [2.02, 3.3, 34.84], [1.47, 5.54, 33.25], [2.02, 3.3, 32.39], [-9.25, 9.44, 31.54], [2.02, 3.32, 29.93], [-9.27, 9.45, 29.07], [1.55, 5.68, 28.16], [-9.32, 9.52, 26.56], [-7.63, 11.07, 25.67], [1.93, 3.19, 24.89]], "relaxed_positions_A": [[1.67, 4.94, 6.75], [5.23, 7.74, 6.68], [-6.86, 9.11, 6.68], [-8.02, 13.32, 6.76], [-7.61, 11.17, 6.94], [-1.71, 7.02, 6.96], [-5.55, 11.52, 7.07], [1.95, 2.93, 7.02], [-0.44, 5.33, 6.85], [-4.77, 9.49, 7.12], [-0.74, 8.27, 8.29], [4.24, 6.38, 8.26], [1.95, 6.17, 8.42], [-0.46, 2.19, 8.57], [-4.39, 12.5, 8.51], [-7.42, 8.33, 8.59], [-5.45, 14.47, 8.69], [-7.92, 10.46, 8.93], [-10.19, 10.31, 8.89], [-5.26, 8.45, 8.95], [-1.29, 7.15, 10.25], [-5.45, 11.51, 10.3], [-7.87, 13.8, 10.27], [-0.45, 5.08, 10.39], [1.68, 5.51, 10.48], [-4.26, 9.69, 10.46], [1.97, 3.37, 10.55], [0.81, 7.6, 10.63], [-11.0, 9.11, 10.65], [-7.57, 11.65, 10.7], [3.79, 8.36, 11.97], [-4.63, 12.68, 12.05], [-2.25, 6.5, 12.06], [-8.16, 10.13, 12.21], [4.43, 6.27, 12.29], [1.48, 2.09, 12.29], [-0.7, 2.41, 12.38], [2.25, 6.04, 12.53], [1.67, 8.22, 12.53], [-6.74, 12.55, 12.61], [-4.24, 9.27, 13.86], [2.12, 3.41, 13.94], [-0.83, 4.95, 13.95], [-10.85, 9.18, 14.02], [-1.67, 7.04, 14.1], [-7.59, 11.22, 14.1], [0.45, 7.46, 14.18], [4.94, 7.13, 14.26], [-6.36, 9.41, 14.27], [1.28, 5.36, 14.34], [-6.62, 12.45, 15.59], [1.28, 2.23, 15.67], [-3.93, 10.41, 15.68], [2.51, 6.41, 15.83], [-7.39, 8.36, 15.91], [-1.48, 4.18, 15.91], [-8.42, 10.31, 16.0], [-1.98, 6.31, 16.15], [-7.19, 14.49, 16.15], [0.7, 4.27, 16.23], [-7.19, 11.36, 17.48], [0.45, 7.31, 17.56], [-10.85, 9.59, 17.57], [-6.36, 9.26, 17.64], [-4.24, 9.68, 17.72], [1.67, 5.5, 17.72], [4.94, 7.54, 17.8], [-5.08, 11.78, 17.88], [-8.04, 13.31, 17.89], [-1.67, 7.45, 17.96], [0.82, 4.17, 19.19], [-7.59, 8.51, 19.28], [-8.16, 10.67, 19.28], [-5.22, 14.33, 19.46], [-10.35, 10.44, 19.5], [4.43, 6.28, 19.5], [2.24, 6.6, 19.61], [-3.64, 10.22, 19.8], [-1.29, 4.02, 19.74], [-9.72, 8.37, 19.86], [1.69, 5.07, 21.07], [5.0, 7.61, 21.18], [-6.63, 9.18, 21.13], [-7.93, 13.37, 21.2], [-7.53, 11.25, 21.31], [-1.69, 7.0, 21.44], [-5.44, 11.7, 21.41], [2.04, 2.94, 21.43], [-0.42, 5.21, 21.44], [-4.54, 9.6, 21.7], [-0.9, 8.37, 22.91], [4.06, 6.47, 22.78], [1.86, 6.23, 22.89], [-0.28, 2.09, 23.04], [-4.48, 12.72, 23.03], [1.28, 8.3, 22.96], [-5.7, 14.47, 23.25], [-7.84, 10.51, 23.31], [-9.99, 10.15, 23.15], [-5.11, 8.37, 23.47], [-1.29, 13.3, 6.75], [-3.64, 7.74, 6.68], [2.01, 9.11, 6.68], [-5.06, 4.96, 6.76], [1.26, 11.17, 6.94], [-4.66, 15.38, 6.96], [-2.59, 3.16, 7.07], [-1.0, 11.29, 7.02], [-3.39, 13.69, 6.85], [4.1, 9.49, 7.12], [-9.61, 8.27, 8.29], [-4.63, 6.38, 8.26], [-6.92, 6.17, 8.42], [-3.42, 10.55, 8.57], [-1.44, 4.14, 8.51], [1.44, 8.33, 8.59], [-2.49, 6.11, 8.69], [0.95, 10.46, 8.93], [-1.32, 10.31, 8.89], [3.61, 8.45, 8.95], [-4.24, 15.51, 10.25], [-2.5, 3.15, 10.3], [-4.91, 5.44, 10.27], [-3.4, 13.44, 10.39], [-7.19, 5.51, 10.48], [-1.3, 1.33, 10.46], [-0.98, 11.73, 10.55], [-8.06, 7.6, 10.63], [-2.14, 9.11, 10.65], [-4.62, 3.29, 10.7], [-5.08, 8.36, 11.97], [-1.67, 4.32, 12.05], [-5.21, 14.86, 12.06], [0.7, 10.13, 12.21], [-4.43, 6.27, 12.29], [-1.48, 10.45, 12.29], [-3.66, 10.77, 12.38], [-6.62, 6.04, 12.53], [-7.19, 8.22, 12.53], [-3.79, 4.18, 12.61], [-1.28, 0.91, 13.86], [-0.83, 11.77, 13.94], [-3.79, 13.31, 13.95], [-1.98, 9.18, 14.02], [-4.63, 15.4, 14.1], [1.28, 11.22, 14.1], [-8.42, 7.46, 14.18], [-3.93, 7.13, 14.26], [2.51, 9.41, 14.27], [-7.59, 5.36, 14.34], [-3.66, 4.09, 15.59], [-1.67, 10.59, 15.67], [-0.97, 2.05, 15.68], [-6.36, 6.41, 15.83], [1.48, 8.36, 15.91], [-4.43, 12.54, 15.91], [0.45, 10.31, 16.0], [-4.94, 14.68, 16.15], [-4.24, 6.13, 16.15], [-2.25, 12.63, 16.23], [1.67, 11.36, 17.48], [-8.42, 7.31, 17.56], [-1.98, 9.59, 17.57], [2.51, 9.26, 17.64], [-1.28, 1.32, 17.72], [-7.19, 5.5, 17.72], [-3.93, 7.54, 17.8], [-2.12, 3.41, 17.88], [-5.08, 4.95, 17.89], [-10.54, 7.45, 17.96], [-2.12, 12.54, 19.21], [1.27, 8.5, 19.28], [0.72, 10.68, 19.31], [-2.25, 5.95, 19.46], [-1.47, 10.45, 19.51], [-4.43, 6.28, 19.52], [-6.61, 6.61, 19.61], [-0.71, 1.84, 19.79], [-4.22, 12.42, 19.75], [-0.84, 8.35, 19.9], [-7.18, 5.13, 21.11], [-3.76, 7.58, 21.22], [2.08, 9.13, 21.19], [-4.92, 4.97, 21.19], [1.3, 11.23, 21.39], [-4.67, 15.44, 21.41], [-2.44, 3.22, 21.47], [-0.95, 11.35, 21.45], [-3.42, 13.67, 21.48], [4.23, 9.52, 21.7], [-9.37, 8.2, 22.75], [-4.57, 6.36, 22.84], [-6.75, 6.25, 22.84], [-3.45, 10.85, 23.1], [-1.24, 4.07, 22.99], [-7.24, 8.32, 22.98], [-2.56, 5.71, 23.23], [0.88, 10.49, 23.44], [-1.39, 10.37, 23.22], [3.4, 8.45, 23.56], [4.67, 8.47, 36.3], [-2.3, 4.71, 35.37], [-1.75, 2.49, 34.61], [-2.29, 4.72, 33.03], [-1.74, 2.49, 32.16], [4.72, 8.63, 31.32], [-1.72, 2.53, 29.76], [4.73, 8.64, 28.93], [-2.25, 4.95, 28.2], [4.62, 8.6, 26.47], [0.21, 2.03, 25.91], [-1.86, 3.1, 24.89], [0.91, 7.71, 36.3], [-0.15, 12.31, 35.37], [0.4, 10.09, 34.61], [-0.14, 12.33, 33.03], [0.41, 10.09, 32.16], [0.96, 7.87, 31.32], [0.46, 10.12, 29.74], [1.04, 7.83, 28.97], [-0.08, 12.46, 28.13], [1.28, 7.83, 26.37], [2.62, 9.68, 25.62], [0.56, 10.25, 26.42], [-0.17, 3.91, 36.3], [-1.23, 8.51, 35.37], [-0.68, 6.29, 34.61], [-1.22, 8.52, 33.03], [-0.67, 6.29, 32.16], [-0.12, 4.07, 31.32], [-0.64, 6.35, 29.78], [-0.1, 4.14, 28.95], [-1.1, 8.69, 28.26], [-0.14, 4.29, 26.54], [1.58, 5.6, 25.57], [-0.48, 6.45, 25.06], [-1.78, 10.75, 36.3], [-8.75, 6.99, 35.37], [-2.29, 13.13, 34.61], [-8.74, 7.0, 33.03], [-2.28, 13.13, 32.16], [-1.73, 10.91, 31.32], [-2.28, 13.16, 29.79], [-1.73, 10.93, 29.04], [-8.72, 7.17, 28.16], [-1.59, 10.87, 26.69], [-0.1, 12.46, 25.82], [-2.83, 13.3, 24.63], [-2.85, 6.95, 36.3], [-3.91, 11.55, 35.37], [-3.36, 9.33, 34.61], [-3.91, 11.57, 33.03], [-3.36, 9.33, 32.16], [-2.8, 7.11, 31.32], [-3.36, 9.38, 29.79], [-2.8, 7.16, 29.0], [-3.85, 11.7, 28.25], [-2.84, 7.29, 26.61], [-1.01, 8.61, 25.97], [-3.02, 9.36, 25.23], [-3.93, 3.15, 36.3], [-4.99, 7.75, 35.37], [-4.44, 5.53, 34.61], [-4.98, 7.76, 33.03], [-4.43, 5.53, 32.16], [-3.88, 3.31, 31.32], [-4.43, 5.56, 29.76], [-3.83, 3.35, 28.96], [-4.95, 7.93, 28.25], [-3.85, 3.52, 26.46], [-2.3, 5.17, 25.86], [-4.56, 5.82, 24.97], [-4.47, 13.79, 36.3], [0.39, 1.67, 35.37], [-10.89, 7.81, 34.61], [0.39, 1.68, 33.03], [-10.88, 7.81, 32.16], [-4.42, 13.95, 31.32], [-10.89, 7.84, 29.77], [-4.41, 13.96, 28.98], [0.42, 1.9, 28.21], [-4.4, 13.85, 26.59], [-8.85, 7.2, 25.87], [-10.88, 8.29, 25.08], [-5.54, 9.99, 36.3], [-6.6, 14.59, 35.37], [-6.05, 12.37, 34.61], [-6.59, 14.61, 33.03], [-6.04, 12.37, 32.16], [-5.49, 10.15, 31.32], [-6.05, 12.4, 29.77], [-5.51, 10.16, 28.98], [-6.54, 14.76, 28.15], [-5.5, 10.22, 26.53], [-3.63, 11.52, 25.94], [-5.65, 12.32, 24.91], [-6.62, 6.19, 36.3], [-7.68, 10.79, 35.37], [-7.13, 8.57, 34.61], [-7.67, 10.81, 33.03], [-7.12, 8.57, 32.16], [-6.57, 6.35, 31.32], [-7.14, 8.58, 29.77], [-6.58, 6.35, 28.94], [-7.62, 10.96, 28.13], [-6.65, 6.38, 26.48], [-4.97, 8.04, 25.86], [-7.22, 8.63, 25.11], [-8.23, 13.03, 36.3], [2.54, 9.27, 35.37], [3.08, 7.05, 34.61], [2.54, 9.29, 33.03], [3.09, 7.05, 32.16], [-8.18, 13.19, 31.32], [3.14, 7.06, 29.75], [-8.17, 13.18, 28.92], [2.6, 9.48, 28.05], [-8.03, 13.2, 26.61], [-6.35, 14.72, 25.77], [-8.04, 13.73, 24.56], [-9.3, 9.23, 36.3], [1.46, 5.47, 35.37], [2.01, 3.25, 34.61], [1.47, 5.48, 33.03], [2.02, 3.25, 32.16], [-9.25, 9.39, 31.32], [2.02, 3.28, 29.76], [-9.26, 9.4, 28.94], [1.56, 5.65, 28.05], [-9.31, 9.51, 26.49], [-7.62, 11.02, 25.68], [1.92, 3.23, 24.82]], "largest_force_eV_per_A": 0.045}, "notes_on_the_results": {"known_limit": "Against measurements of liquid metals on crystals with a gap, this method's works of separation did worse than predicting no change. They are those of ideal, clean faces, and can be many times the measured ones, above all on diamond, SiC and nitrides. Where our DFT code holds a lanthanide's 4f shell in the core, it uses pslibrary's PAW files with an added f projector. That projector was set by agreement with VASP, so a repeat in VASP isn't wholly independent. ", "warnings": ["The joined cell has rearranged, moving an atom of H in PrH₂ by 1.9 Å, and another search could end elsewhere."]}, "run_times": ["structure search with the learned potential PET-MAD and D3 (332 atoms): 1,242 s on 16 vCPUs (AMD EPYC).", "r²SCAN+rVV10 potentials and edges of a bulk crystal in our DFT code (40 atoms): 13 s on 16 vCPUs (AMD EPYC).", "HSE06 band edges of a bulk crystal in our DFT code (40 atoms): 102 s on 60 vCPUs (AMD EPYC).", "r²SCAN+rVV10 relaxation of a slab in our DFT code, 8 runs (200 to 332 atoms): 2,595 to 15,747 s each on 16 vCPUs (AMD EPYC, Intel Xeon).", "r²SCAN+rVV10 single point of a slab in our DFT code, 2 runs (332 atoms): 2,584 to 3,450 s each on 60 vCPUs (Intel Xeon).", "r²SCAN+rVV10 single point of a slab in our DFT code, 2 runs (200 atoms): 1,981 to 2,406 s each on 16 vCPUs (Intel Xeon).", "r²SCAN+rVV10 relaxation of a slab in our DFT code (132 atoms): 114 s on 16 vCPUs (Intel Xeon).", "r²SCAN+rVV10 single point of a slab in our DFT code (132 atoms): 35 s on 16 vCPUs (Intel Xeon)."]}